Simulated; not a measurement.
{"formula": "SrMoO3(SeO3)", "space_group": "P-1", "property": "elastic stiffness", "method": {"name": "r²SCAN, from the stresses under strains of about 1% with the atoms relaxed, at 0 K", "program": "dft", "known_error": "In our tests of r²SCAN on semiconductors and insulators without moments, the bulk modulus was typically 6% from the measured one (167 crystals), and the shear modulus 4%, mostly too high (57)."}, "notes": ["The constants are the independent ones, in Voigt's notation, with x along a and y in the plane of a and b.", "The first three moduli are a polycrystal's, as Hill's means of Reuss's and Voigt's bounds, and they give the sound speeds and the Debye temperature. The hydrostatic bulk modulus is a single crystal's, in the limit of zero pressure. The minimum conductivity is Cahill's estimate of what vibrations alone would carry in the same solid fully disordered, at high temperature, and isn't the crystal's.", "An elastically stable crystal can still have unstable vibrations.", "The remaining notes are on the crystal's structure and ground state.", "The gap in r²SCAN is typically 20 to 30% too narrow, by our tests."], "values": {"bulk_modulus_GPa": 56.8, "shear_modulus_GPa": 29.5, "young_modulus_GPa": 75.3, "poisson_ratio": 0.28, "elastically_stable": true, "elastic_constants_GPa": {"C11": 94.1, "C12": 46.2, "C13": 28.0, "C22": 172, "C23": 33.1, "C33": 75.8, "C44": 30.2, "C55": 21.6, "C66": 31.1, "C14": 0.2, "C15": 2.0, "C16": -5.5, "C24": -1.0, "C25": -3.8, "C26": 2.9, "C34": 3.5, "C35": -12.1, "C36": 0.4, "C45": 1.4, "C46": 5.9, "C56": 3.7}, "density_g_per_cm3": 4.59, "hydrostatic_bulk_modulus_GPa": 51.7, "bulk_modulus_bounds_GPa": [51.7, 61.9], "shear_modulus_bounds_GPa": [26.7, 32.2], "universal_anisotropy_index": 1.2, "bulk_over_shear_modulus": 1.93, "young_moduli_along_x_y_z_GPa": [72.7, 143, 57.3], "linear_compressibilities_along_x_y_z_per_TPa": [6.2, 2.15, 11.0], "longitudinal_sound_speed_km_per_s": 4.58, "transverse_sound_speed_km_per_s": 2.53, "mean_sound_speed_km_per_s": 2.82, "debye_temperature_K": 345, "minimum_lattice_thermal_conductivity_W_per_m_K": 0.91}, "structure": {"cell": {"a": 6.861, "b": 7.229, "c": 10.826, "alpha": 80.73, "beta": 78.49, "gamma": 89.42}, "sites": [["Sr", "2i", 0.1571, 0.2111, 0.1537], ["Sr", "2i", 0.2606, 0.3604, 0.488], ["Mo", "2i", 0.3345, 0.0553, 0.7936], ["Mo", "2i", 0.3335, 0.5496, 0.8022], ["Se", "2i", 0.1214, 0.6918, 0.2143], ["Se", "2i", 0.2178, 0.8571, 0.528], ["O", "2i", 0.012, 0.109, 0.8051], ["O", "2i", 0.0187, 0.1817, 0.393], ["O", "2i", 0.0216, 0.4781, 0.8228], ["O", "2i", 0.0817, 0.6304, 0.3745], ["O", "2i", 0.2304, 0.7855, 0.8235], ["O", "2i", 0.2924, 0.0665, 0.9537], ["O", "2i", 0.3016, 0.0284, 0.6013], ["O", "2i", 0.3224, 0.4457, 0.9568], ["O", "2i", 0.3342, 0.6557, 0.5875], ["O", "2i", 0.3619, 0.3141, 0.7248], ["O", "2i", 0.4128, 0.3889, 0.2467], ["O", "2i", 0.4192, 0.0067, 0.2379]], "relaxed_in": "r²SCAN", "starting_structure": "a guess, made by putting other elements into another crystal's structure, and relaxing or resizing it with learned potentials"}, "ground_state": {"method": "r²SCAN", "program": "dft", "energy_above_hull_meV_per_atom": 0, "magnetic_order": "none"}, "run_times": {"this_property": ["r²SCAN relaxation in a fixed cell for the elastic constants, 13 runs (36 atoms, 40 k-points): from 26 s (5 steps) to 57 s (7 steps) on 16 vCPUs (AMD EPYC), summing to 11 min."]}}